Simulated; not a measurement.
{"formula": "Ca3NiAl3Sn2", "space_group": "P-62m", "property": "Bader charges", "method": {"name": "r²SCAN, with Bader's analysis of the density", "program": "our DFT code", "known_error": "In our tests on over 100 crystals, our DFT code's and VASP's mean charges of an element differed by 0.01 e in the median, and by about 0.3 e at most, in perchlorates, where our DFT code's match a calculation with all the electrons."}, "notes": ["A Bader charge is not an oxidation state: in a salt it's usually smaller, and in an alloy it also counts how the atoms share the space.", "Our own script averages the atoms' charges, and gives any maximum of the density on a bond between two like atoms of a non-metal or metalloid to those atoms.", "Electrons between the atoms, as in an electride, count as an atom's unless the density has a maximum there.", "The values leave out spin–orbit coupling."], "values": {"mean_charges_e": {"Ca": 1.33, "Ni": -1.52, "Al": 0.36, "Sn": -1.77}, "mean_basin_volumes_Å3": {"Ca": 14.0, "Ni": 24.6, "Al": 18.8, "Sn": 38.5}}, "structure": {"cell": {"a": 7.217, "c": 4.429}, "sites": [["Ca", "3f", 0.4014, 0, 0], ["Ni", "1a", 0, 0, 0], ["Al", "3g", 0.7823, 0, 0.5], ["Sn", "2d", "1/3", "2/3", 0.5]], "relaxed_in": "r²SCAN", "starting_structure": "a guess, made by putting other elements into a known structure and scaling its cell"}, "ground_state": {"method": "r²SCAN", "program": "our DFT code", "energy_above_hull_meV_per_atom": 131, "magnetic_order": "none"}, "run_times": {"this_property": ["Our DFT code, r²SCAN single point with Bader charges (9 atoms, 539 k-points): 18 s on 4 vCPUs (AMD EPYC)."]}}